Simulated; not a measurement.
{"title": "P dissolved in AuAl₂, between its sites and at its vacancies", "series": ["Light impurities in AuAl₂, at Al vacancies", "Light impurities in AuAl₂, at Au vacancies", "Light impurities in AuAl₂, between the sites", "P in intermetallic compounds, at vacancies", "P in intermetallic compounds, between the sites"], "method": "Plane-wave PAW DFT in VASP 6.6.1, in a neutral periodic cell of the ideal crystal, of fixed size, with no spin–orbit coupling. The supercells have no spin, though PBEsol tested the guest's main structures for a moment. The learned potentials PET-MAD-S 1.6 and PET-OMat-S 1.0 proposed structures and shaped the optimiser's steps, and give none of the values. r²SCAN relaxed them with quicker settings: a coarse 2×2×2 k-mesh, a smearing of 0.2 eV, a cutoff of 400 eV, and softer PAW datasets, some with fewer semicore shells. Those also gave the guest's force constants, by central differences with the host held still. Its final energies are single points at 500 eV, with the recommended or harder datasets, on a 5×5×5 mesh in the coarse mesh's density (Harris's energy), extrapolated from a smearing of 0.1 eV to none. For those each structure was given any symmetry that it had within 0.1 Å, and stretched to those datasets' lattice, which was relaxed at 800 eV. r²SCAN+rVV10, PBEsol and RPBE gave single points at those structures on the coarse mesh, stretched to each one's own lattice (for r²SCAN+rVV10 only to first order, by the pressure), and take r²SCAN's correction for the mesh and its force constants. Each relaxed its own gases and elements.", "search": "Each potential relaxed the guest from starts all over the crystal and within 2.8 Å of each vacancy, and shook the lowest forms. Forms with a neighbour of another element in the vacancy, and the guest at that neighbour's site, were also sought. r²SCAN screened the unlike low ones by single points, and relaxed the likeliest. A lower form can be missed, and the guest meets no other defect or guest. Twenty random cases were searched again, harder and from another seed but with the same potentials. They gave no lower interstitial, and one trap that was 0.04 eV lower. ", "definitions": "A solution energy is that of putting one guest atom in the crystal, in the lowest form found, and is positive where that costs energy. It's static unless it has the zero-point energies, of the guest and the gas alone. At a vacancy the guest may take the empty site or lie beside it, and the removed atom joins its own pure element (face-centred cubic Al; face-centred cubic Au), so those energies are lower in a crystal that is poor in that element, and the sites are not for one equilibrium. A binding energy is that gained when an interstitial guest meets a vacancy that is already there. A solubility is the guests per host atom in equilibrium with 1 bar of each named gas, for an ideal gas and guests that don't meet. Above about −2 it only says how far the guest's activity must fall for the solution to be dilute, and any compound that the guest forms with the host would cap it. Values at a temperature count the guest's own harmonic vibrations and its equivalent places, but not the host's vibrations, expansion, melting or changes of phase, which can be worth a decade or two. A relaxation volume is the defect's swelling of the crystal at a fixed shape: the rise in the cell's pressure times its volume, over the bulk modulus for an even scaling of the perfect crystal. A free crystal's can differ much where the crystal is anisotropic or its atoms shift under pressure, and a small one even in sign. The strain energy is roughly what the even swelling would release, and hasn't been taken off.", "known_errors": "We found no sound measurement for this sort of guest and host, so these values are unchecked. In tests, a still finer mesh moved solution and binding energies by up to 0.07 eV (6%) in eight cases, harder datasets at 600 eV by up to 0.04 eV (1%) in six, and a self-consistent density moved five solution energies by up to 0.03 eV (1%). Seventeen metals' vacancies were within 3% of a second program's. The fine mesh's own correction can be 0.6 eV (20 to 60%), so the other methods, which borrow it, aren't wholly independent. The cell's size wasn't tested. Relaxation volumes come from the coarse mesh, and were up to 12% off for five interstitials, and probably about 20% for copper's vacancy, though one doubtful test gave 50%.", "doubts": ["Some of these results are doubtful; see the notes after them."], "host": {"name": "AuAl₂", "structure": "fluorite", "space_group": "Fm-3m (225)", "r²SCAN lattice constants, Å": [6.005, 6.005, 6.005], "r²SCAN bulk modulus, under a uniform stretch with no relaxation, GPa": 119, "supercell": "96 sites, about 12 Å or more from their images", "formation energy, eV per atom": {"r²SCAN": -0.49, "r²SCAN+rVV10": -0.47, "PBEsol": -0.46, "RPBE": -0.42}, "r²SCAN mean Bader charges, e": {"Au": -3.61, "Al": 1.81}}, "forms": {"as an interstitial": {"solution energy, eV": {"from P₂ gas": {"static": {"r²SCAN": 0.78, "r²SCAN+rVV10": 0.53, "PBEsol": 0.43, "RPBE": 1.18}, "with zero-point energies": {"r²SCAN": 0.79, "r²SCAN+rVV10": 0.54, "PBEsol": 0.44, "RPBE": 1.2}}, "from PH₃, leaving H₂": {"static": {"r²SCAN": 1.75, "r²SCAN+rVV10": 1.5, "PBEsol": 1.5, "RPBE": 1.99}, "with zero-point energies": {"r²SCAN": 1.55, "r²SCAN+rVV10": 1.3, "PBEsol": 1.3, "RPBE": 1.8}}}, "agreement": "r²SCAN, r²SCAN+rVV10, PBEsol and RPBE put the static solution energy from P₂ gas from 0.43 to 1.18 eV, a spread of 96% of r²SCAN's value.", "log₁₀ of the solubility in this form": {"under P₂": {"100 °C": {"r²SCAN": -14.6, "r²SCAN+rVV10": -11.2, "PBEsol": -9.9, "RPBE": -20.1}, "400 °C": {"r²SCAN": -9.8, "r²SCAN+rVV10": -7.9, "PBEsol": -7.2, "RPBE": -12.9}, "800 °C": {"r²SCAN": -7.5, "r²SCAN+rVV10": -6.3, "PBEsol": -5.8, "RPBE": -9.4}}, "under PH₃ and H₂": {"100 °C": {"r²SCAN": -20.9, "r²SCAN+rVV10": -17.6, "PBEsol": -17.6, "RPBE": -24.3}, "400 °C": {"r²SCAN": -10.9, "r²SCAN+rVV10": -9.0, "PBEsol": -9.0, "RPBE": -12.7}, "800 °C": {"r²SCAN": -6.0, "r²SCAN+rVV10": -4.9, "PBEsol": -4.9, "RPBE": -7.2}}}, "r²SCAN's lowest form": {"form": "The guest is on a site of Au, 0.22 Å from its centre. An atom of Au (3.4 Å from the guest) lies off the sites, or shares one.", "guest's nearest atoms' distances, Å": {"Al": [2.56, 2.56, 2.56, 2.56, 2.78, 2.78, 2.78, 2.78]}, "guest's Bader charge, e": -2.39, "guest's Bader volume, Å³": 30.4, "quanta of the guest's vibrations, meV": [24, 24, 26], "relaxation volume, Å³": 6.2, "strain energy of the fixed cell, eV": 0.01, "atoms around the guest (x y z from it, Å)": "Al 1.54 1.54 -1.35; Al 1.54 -1.54 -1.35; Al -1.54 1.54 -1.35; Al -1.54 -1.54 -1.35; Al 1.56 1.56 1.70; Al 1.56 -1.56 1.70; Al -1.56 1.56 1.70; Al -1.56 -1.56 1.70; Au 0.00 0.00 3.36"}}, "at the Al vacancy": {"lone vacancy's formation energy, eV": {"r²SCAN": 1.92, "r²SCAN+rVV10": 2.01, "PBEsol": 1.94, "RPBE": 1.5}, "solution energy, with the making of the vacancy, eV": {"from P₂ gas": {"static": {"r²SCAN": 0.36, "r²SCAN+rVV10": 0.16, "PBEsol": 0.06, "RPBE": 0.71}, "with zero-point energies": {"r²SCAN": 0.38, "r²SCAN+rVV10": 0.18, "PBEsol": 0.08, "RPBE": 0.73}}, "from PH₃, leaving H₂": {"static": {"r²SCAN": 1.34, "r²SCAN+rVV10": 1.14, "PBEsol": 1.13, "RPBE": 1.52}, "with zero-point energies": {"r²SCAN": 1.14, "r²SCAN+rVV10": 0.94, "PBEsol": 0.94, "RPBE": 1.33}}}, "binding energy, eV": {"static": {"r²SCAN": 2.34, "r²SCAN+rVV10": 2.37, "PBEsol": 2.31, "RPBE": 1.97}, "with zero-point energies": {"r²SCAN": 2.33, "r²SCAN+rVV10": 2.37, "PBEsol": 2.3, "RPBE": 1.97}}, "agreement": "r²SCAN, r²SCAN+rVV10, PBEsol and RPBE put the static binding energy from 1.97 to 2.37 eV, a spread of 17% of r²SCAN's value.", "log₁₀ of the vacancies per host atom that would trap half of the guests": {"100 °C": {"r²SCAN": -31.1, "r²SCAN+rVV10": -31.6, "PBEsol": -30.7, "RPBE": -26.2}, "400 °C": {"r²SCAN": -17.0, "r²SCAN+rVV10": -17.3, "PBEsol": -16.8, "RPBE": -14.3}, "800 °C": {"r²SCAN": -10.5, "r²SCAN+rVV10": -10.7, "PBEsol": -10.4, "RPBE": -8.8}}, "in r²SCAN": {"form": "The guest is on a site of Al, 0.0 Å from its centre.", "guest's nearest atoms' distances, Å": {"Au": [2.58, 2.58, 2.58, 2.58], "Al": [3.06, 3.06, 3.06, 3.06, 3.06, 3.06]}, "guest's Bader charge, e": -0.31, "guest's Bader volume, Å³": 19.7, "quanta of the guest's vibrations, meV": [28, 28, 28], "relaxation volume, Å³": -3.2, "strain energy of the fixed cell, eV": 0.0, "atoms around the guest (x y z from it, Å)": "Au 1.49 1.49 1.49; Au -1.49 -1.49 1.49; Au 1.49 -1.49 -1.49; Au -1.49 1.49 -1.49; Al 0.00 -3.06 0.00; Al 0.00 3.06 0.00; Al -3.06 0.00 0.00; Al 3.06 0.00 0.00; Al 0.00 0.00 -3.06; Al 0.00 0.00 3.06"}}, "at the Au vacancy": {"lone vacancy's formation energy, eV": {"r²SCAN": 3.09, "r²SCAN+rVV10": 3.07, "PBEsol": 2.85, "RPBE": 2.63}, "solution energy, with the making of the vacancy, eV": {"from P₂ gas": {"static": {"r²SCAN": -0.03, "r²SCAN+rVV10": -0.25, "PBEsol": -0.07, "RPBE": 0.56}, "with zero-point energies": {"r²SCAN": -0.01, "r²SCAN+rVV10": -0.24, "PBEsol": -0.06, "RPBE": 0.57}}, "from PH₃, leaving H₂": {"static": {"r²SCAN": 0.95, "r²SCAN+rVV10": 0.73, "PBEsol": 1.0, "RPBE": 1.36}, "with zero-point energies": {"r²SCAN": 0.74, "r²SCAN+rVV10": 0.52, "PBEsol": 0.81, "RPBE": 1.17}}}, "binding energy, eV": {"static": {"r²SCAN": 3.89, "r²SCAN+rVV10": 3.84, "PBEsol": 3.34, "RPBE": 3.26}, "with zero-point energies": {"r²SCAN": 3.89, "r²SCAN+rVV10": 3.84, "PBEsol": 3.34, "RPBE": 3.26}}, "agreement": "r²SCAN, r²SCAN+rVV10, PBEsol and RPBE put the static binding energy from 3.26 to 3.89 eV, a spread of 16% of r²SCAN's value.", "log₁₀ of the vacancies per host atom that would trap half of the guests": {"100 °C": {"r²SCAN": -52.3, "r²SCAN+rVV10": -51.6, "PBEsol": -44.9, "RPBE": -43.7}, "400 °C": {"r²SCAN": -28.8, "r²SCAN+rVV10": -28.5, "PBEsol": -24.7, "RPBE": -24.1}, "800 °C": {"r²SCAN": -18.0, "r²SCAN+rVV10": -17.7, "PBEsol": -15.4, "RPBE": -15.0}}, "in r²SCAN": {"form": "The guest is on a site of Au, 0.0 Å from its centre.", "guest's nearest atoms' distances, Å": {"Al": [2.67, 2.67, 2.67, 2.67, 2.67, 2.67, 2.67, 2.67]}, "guest's Bader charge, e": -2.44, "guest's Bader volume, Å³": 31.5, "quanta of the guest's vibrations, meV": [24, 24, 24], "relaxation volume, Å³": -5.3, "strain energy of the fixed cell, eV": 0.01, "atoms around the guest (x y z from it, Å)": "Al -1.54 -1.54 -1.54; Al -1.54 1.54 -1.54; Al 1.54 -1.54 -1.54; Al 1.54 1.54 -1.54; Al -1.54 -1.54 1.54; Al -1.54 1.54 1.54; Al 1.54 -1.54 1.54; Al 1.54 1.54 1.54"}}}, "notes_on_the_results": {"doubts": ["In the lowest interstitial at least one of the host's atoms has left its own site, which may take a high barrier. The values assume that such an atom stays near, though it may go off altogether and leave the guest with a vacancy. By the quicker settings, the guest in the undisturbed crystal lies about 0.4 eV higher, and would have a higher solution energy, a stronger binding to vacancies and perhaps a lower barrier, by up to that much."]}, "run_times": ["a perfect crystal, relaxed in r²SCAN in VASP, 4 runs (1 to 3 atoms): 50 to 234 s each on 32 vCPUs (AMD EPYC, Intel Xeon).", "a perfect crystal, relaxed in PBEsol in VASP, 3 runs (1 to 3 atoms): 27 to 57 s each on 32 vCPUs (AMD EPYC).", "a perfect crystal, relaxed in RPBE in VASP, 3 runs (1 to 3 atoms): 27 to 71 s each on 32 vCPUs (AMD EPYC).", "a perfect crystal, relaxed in r²SCAN+rVV10 in VASP, 3 runs (1 to 3 atoms): 52 to 129 s each on 32 vCPUs (AMD EPYC).", "a reference gas, relaxed in r²SCAN in VASP, with its vibrations, 3 runs (2 to 4 atoms): 186 to 377 s each on 16 vCPUs (AMD EPYC).", "a reference gas, relaxed in PBEsol in VASP, with its vibrations, 3 runs (2 to 4 atoms): 65 to 195 s each on 16 vCPUs (AMD EPYC, Intel Xeon).", "a reference gas, relaxed in RPBE in VASP, with its vibrations, 3 runs (2 to 4 atoms): 90 to 153 s each on 16 vCPUs (AMD EPYC).", "a reference gas, relaxed in r²SCAN+rVV10 in VASP, with its vibrations, 3 runs (2 to 4 atoms): 446 to 859 s each on 16 vCPUs (AMD EPYC).", "single points in r²SCAN and r²SCAN+rVV10 in VASP, with Bader charges by critic2, and r²SCAN's levels on the fine mesh, 8 runs (95 to 97 atoms): 970 to 2,326 s each on 32 vCPUs (AMD EPYC, Intel Xeon).", "a PBEsol single point in VASP, on the coarse mesh, 8 runs (95 to 97 atoms): 254 to 308 s each on 16 vCPUs (AMD EPYC, Intel Xeon).", "a RPBE single point in VASP, on the coarse mesh, 8 runs (95 to 97 atoms): 264 to 441 s each on 16 vCPUs (AMD EPYC, Intel Xeon).", "a search for forms and paths with the learned potential PET-MAD-S 1.6, which only proposes structures (97 atoms): 1,574 s on 8 vCPUs (AMD EPYC).", "a search for forms and paths with the learned potential PET-OMat-S 1.0, which only proposes structures (97 atoms): 1,127 s on 8 vCPUs (AMD EPYC).", "the choice of the next runs, with any further paths from the learned potential PET-MAD-S 1.6, 11 runs: 2 to 212 s each on 4 vCPUs (AMD EPYC, Intel Xeon).", "a r²SCAN single point in VASP, to screen a proposed structure, 27 runs (95 to 97 atoms): 233 to 574 s each on 16 vCPUs (AMD EPYC, Intel Xeon).", "a r²SCAN relaxation in VASP, with the guest's force constants, 6 runs (96 to 97 atoms): 805 to 2,005 s each on 32 vCPUs (AMD EPYC, Intel Xeon).", "a r²SCAN search for a saddle in VASP, with the guest's force constants and a descent to its ends, 3 runs (97 atoms): 784 to 4,093 s each on 32 vCPUs (AMD EPYC, Intel Xeon).", "PBEsol single points in VASP, with and without spin, 4 runs (96 to 97 atoms): 676 to 899 s each on 16 vCPUs (AMD EPYC, Intel Xeon).", "a search for single sites' forms with the learned potential PET-MAD-S 1.6, which only proposes structures, 2 runs (95 atoms): 153 to 344 s each on 4 vCPUs (AMD EPYC, Intel Xeon).", "a search for single sites' forms with the learned potential PET-OMat-S 1.0, which only proposes structures, 2 runs (95 atoms): 200 to 285 s each on 4 vCPUs (AMD EPYC).", "a r²SCAN relaxation in VASP, 2 runs (95 atoms): 561 to 625 s each on 32 vCPUs (AMD EPYC).", "a search for the guest's forms at a vacancy with the learned potential PET-MAD-S 1.6, which only proposes structures, 4 runs (96 atoms): 92 to 341 s each on 8 vCPUs (AMD EPYC, Intel Xeon).", "a search for the guest's forms at a vacancy with the learned potential PET-OMat-S 1.0, which only proposes structures, 2 runs (96 atoms): 93 to 112 s each on 8 vCPUs (Intel Xeon)."]}